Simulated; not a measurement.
{"series": "Wet etching by NH₂O⁻, with 3 further water molecules: Si–SiH₃, with OH or SiH₃ on the centre", "what_changes": "the number of SiH₃ groups on the centre", "about": "These values are gathered from the members' own records, and the series may have further members that aren't given here. A pair of members is compared in the methods that have both. The methods disagree on it if two put it in opposite orders, each by more than any stated margin, and it's otherwise too close to tell if one is within that margin. Signs are counted likewise. A percentage is null where the mean size is within the margin. Agreement between methods doesn't show that they're right.", "quantities": [{"quantity": "the free-energy barrier at 25 °C, in kJ/mol, as the largest rise from the separate reactants, their complex or an intermediate", "methods_and_checks": ["Each cluster is a free molecule, whose name gives the bond that breaks after a dash, or as atoms 1 and 2 of its SMILES, and one step's rate isn't a film's etch rate. The functionals' values are def2-TZVPD single points by PySCF 2.15.1, in SMD water unless another continuum is named, on B3LYP-D4's structures, which a learned potential proposed, and with B3LYP-D4's vibrations. Any CCSD(T) is Psi4 1.11's DLPNO, with MP2's correction to the basis limit and ωB97M-V's solvation. The separate reactants are the cluster alone, and the etchant with its waters, each at 1 mol/L but for water, which is pure. Every method's barrier is along the path whose top is the lowest found by ωB97M-V, though it may start from a minimum beside that path, and every method's highest free energy is on that same path, which needn't be the lowest by the other methods. These calculations missed their check against measurements. ωB97M-V's barriers are 13 kJ/mol (17%) off on average for molecules in water, and order 49 of 53 clearly different pairs rightly, but its differences are about as far off as the measured ones are large. Against films' etch rates it's 27 kJ/mol (30%) off for Si, Ge and their compounds, and 44 (54%) too low for metals' oxides. It orders only 24 of 35 clear pairs of films rightly, and wrongly makes nitride faster than silica in dilute HF, and Ge slower than Si in H₂O₂."], "members": [{"member": "Si(OH)₃–SiH₃", "note": "Associative. Its record lists a doubt.", "ωB97M-V": 39.3, "PBE0-D3(BJ)": 54.2, "r²SCAN-D4": 54.7, "LC-ωPBE-D3(BJ)": 56.7, "CCSD(T)": 47.2, "ωB97M-V in C-PCM": 42.5}, {"member": "Si(SiH₃)(OH)₂–SiH₃", "note": "Associative.", "ωB97M-V": 32.2, "PBE0-D3(BJ)": 39.4, "r²SCAN-D4": 36.0, "LC-ωPBE-D3(BJ)": 39.2, "CCSD(T)": 37.1, "ωB97M-V in C-PCM": 39.5}, {"member": "Si(SiH₃)₂(OH)–SiH₃", "note": "Associative.", "ωB97M-V": 36.3, "PBE0-D3(BJ)": 52.8, "r²SCAN-D4": 52.1, "LC-ωPBE-D3(BJ)": 56.2, "ωB97M-V in C-PCM": 35.2}, {"member": "Si(SiH₃)₃–SiH₃", "note": "Associative.", "ωB97M-V": 96.4, "PBE0-D3(BJ)": 105.4, "r²SCAN-D4": 100.0, "LC-ωPBE-D3(BJ)": 115.4, "ωB97M-V in C-PCM": 92.4}], "agreement": {"margin": 4.0, "all methods": {"on_each_member's_sign": {"agree": 4, "disagree": 0}, "on_each_pair's_order": {"agree": 3, "disagree": 1, "too_close_to_tell": 2}}, "PBE0-D3(BJ) against ωB97M-V": {"on_each_member's_sign": {"agree": 4, "disagree": 0}, "on_each_pair's_order": {"agree": 5, "disagree": 0, "too_close_to_tell": 1}, "mean_difference": 11.9, "mean_absolute_difference_as_percent_of_the_mean_size": 23.3, "mean_absolute_difference_in_changes_between_members_as_percent_of_their_mean_size": 17.3}, "r²SCAN-D4 against ωB97M-V": {"on_each_member's_sign": {"agree": 4, "disagree": 0}, "on_each_pair's_order": {"agree": 5, "disagree": 0, "too_close_to_tell": 1}, "mean_difference": 9.65, "mean_absolute_difference_as_percent_of_the_mean_size": 18.9, "mean_absolute_difference_in_changes_between_members_as_percent_of_their_mean_size": 24.6}, "LC-ωPBE-D3(BJ) against ωB97M-V": {"on_each_member's_sign": {"agree": 4, "disagree": 0}, "on_each_pair's_order": {"agree": 5, "disagree": 0, "too_close_to_tell": 1}, "mean_difference": 15.8, "mean_absolute_difference_as_percent_of_the_mean_size": 31.0, "mean_absolute_difference_in_changes_between_members_as_percent_of_their_mean_size": 20.6}, "ωB97M-V in C-PCM against ωB97M-V": {"on_each_member's_sign": {"agree": 4, "disagree": 0}, "on_each_pair's_order": {"agree": 3, "disagree": 1, "too_close_to_tell": 2}, "mean_difference": 1.35, "mean_absolute_difference_as_percent_of_the_mean_size": 7.6, "mean_absolute_difference_in_changes_between_members_as_percent_of_their_mean_size": 19.5}, "CCSD(T) against ωB97M-V": {"on_each_member's_sign": {"agree": 2, "disagree": 0}, "on_each_pair's_order": {"agree": 1, "disagree": 0}, "mean_difference": 6.4, "mean_absolute_difference_as_percent_of_the_mean_size": 17.9, "mean_absolute_difference_in_changes_between_members_as_percent_of_their_mean_size": 42.3}}}, {"quantity": "the path's highest free energy above the separate reactants at 25 °C, in kJ/mol", "methods_and_checks": ["Each cluster is a free molecule, whose name gives the bond that breaks after a dash, or as atoms 1 and 2 of its SMILES, and one step's rate isn't a film's etch rate. The functionals' values are def2-TZVPD single points by PySCF 2.15.1, in SMD water unless another continuum is named, on B3LYP-D4's structures, which a learned potential proposed, and with B3LYP-D4's vibrations. Any CCSD(T) is Psi4 1.11's DLPNO, with MP2's correction to the basis limit and ωB97M-V's solvation. The separate reactants are the cluster alone, and the etchant with its waters, each at 1 mol/L but for water, which is pure. Every method's barrier is along the path whose top is the lowest found by ωB97M-V, though it may start from a minimum beside that path, and every method's highest free energy is on that same path, which needn't be the lowest by the other methods. These calculations missed their check against measurements. ωB97M-V's barriers are 13 kJ/mol (17%) off on average for molecules in water, and order 49 of 53 clearly different pairs rightly, but its differences are about as far off as the measured ones are large. Against films' etch rates it's 27 kJ/mol (30%) off for Si, Ge and their compounds, and 44 (54%) too low for metals' oxides. It orders only 24 of 35 clear pairs of films rightly, and wrongly makes nitride faster than silica in dilute HF, and Ge slower than Si in H₂O₂."], "members": [{"member": "Si(OH)₃–SiH₃", "ωB97M-V": 16.6, "PBE0-D3(BJ)": 26.1, "r²SCAN-D4": 25.5, "LC-ωPBE-D3(BJ)": 36.1, "CCSD(T)": 25.2, "ωB97M-V in C-PCM": 12.1}, {"member": "Si(SiH₃)(OH)₂–SiH₃", "ωB97M-V": 13.0, "PBE0-D3(BJ)": 16.0, "r²SCAN-D4": 10.4, "LC-ωPBE-D3(BJ)": 23.3, "CCSD(T)": 19.1, "ωB97M-V in C-PCM": 14.0}, {"member": "Si(SiH₃)₂(OH)–SiH₃", "ωB97M-V": 21.3, "PBE0-D3(BJ)": 34.4, "r²SCAN-D4": 33.4, "LC-ωPBE-D3(BJ)": 43.2, "ωB97M-V in C-PCM": 17.4}, {"member": "Si(SiH₃)₃–SiH₃", "ωB97M-V": 96.4, "PBE0-D3(BJ)": 105.4, "r²SCAN-D4": 100.0, "LC-ωPBE-D3(BJ)": 115.4, "ωB97M-V in C-PCM": 92.4}], "agreement": {"margin": 4.0, "all methods": {"on_each_member's_sign": {"agree": 4, "disagree": 0}, "on_each_pair's_order": {"agree": 4, "disagree": 0, "too_close_to_tell": 2}}, "PBE0-D3(BJ) against ωB97M-V": {"on_each_member's_sign": {"agree": 4, "disagree": 0}, "on_each_pair's_order": {"agree": 5, "disagree": 0, "too_close_to_tell": 1}, "mean_difference": 8.65, "mean_absolute_difference_as_percent_of_the_mean_size": 23.5, "mean_absolute_difference_in_changes_between_members_as_percent_of_their_mean_size": 12.1}, "r²SCAN-D4 against ωB97M-V": {"on_each_member's_sign": {"agree": 4, "disagree": 0}, "on_each_pair's_order": {"agree": 5, "disagree": 0, "too_close_to_tell": 1}, "mean_difference": 5.5, "mean_absolute_difference_as_percent_of_the_mean_size": 18.5, "mean_absolute_difference_in_changes_between_members_as_percent_of_their_mean_size": 19.4}, "LC-ωPBE-D3(BJ) against ωB97M-V": {"on_each_member's_sign": {"agree": 4, "disagree": 0}, "on_each_pair's_order": {"agree": 5, "disagree": 0, "too_close_to_tell": 1}, "mean_difference": 17.7, "mean_absolute_difference_as_percent_of_the_mean_size": 48.0, "mean_absolute_difference_in_changes_between_members_as_percent_of_their_mean_size": 13.8}, "ωB97M-V in C-PCM against ωB97M-V": {"on_each_member's_sign": {"agree": 4, "disagree": 0}, "on_each_pair's_order": {"agree": 4, "disagree": 0, "too_close_to_tell": 2}, "mean_difference": -2.85, "mean_absolute_difference_as_percent_of_the_mean_size": 9.1, "mean_absolute_difference_in_changes_between_members_as_percent_of_their_mean_size": 6.5}, "CCSD(T) against ωB97M-V": {"on_each_member's_sign": {"agree": 2, "disagree": 0}, "on_each_pair's_order": {"agree": 0, "disagree": 0, "too_close_to_tell": 1}, "mean_difference": 7.35, "mean_absolute_difference_as_percent_of_the_mean_size": 49.7, "mean_absolute_difference_in_changes_between_members_as_percent_of_their_mean_size": null}}}]}